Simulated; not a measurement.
{"material": "amorphous Al₄₂Si₃₆Y₁₅Ti₇ oxynitride with 31% N", "family": "silicate, aluminate and oxynitride glasses", "design": {"Al": 42, "Mg": 0, "Sr": 0, "La": 0, "Y": 15, "Sc": 0, "Ta": 0, "Ti": 7, "nitrogen": 31}, "nominal_atomic_percent": {"Al": 16.9, "Si": 14.49, "Y": 6.04, "Ti": 2.82, "O": 41.23, "N": 18.52}, "method": "One small cell of this glass, which a learned potential quenched from the melt. r²SCAN in the DFT code relaxed the atoms without spin, in a cell whose volume the potential had set, and HSE06 was run on the result. A gap lies between a cell's highest filled and lowest empty levels at Γ, so tail and defect states count. The formation energy is from the elements' crystals and O₂ and N₂ molecules, with no correction. The quench is many orders of magnitude faster than any real melt's, and the glass has no hydrogen or pores, so a deposited film may be denser or lighter. This composition may crystallise, unmix or lose nitrogen when it is really melted.", "check_against_measurements": "None of these values has been checked against measurements.", "atoms_in_the_cell": {"Al": 13, "N": 15, "O": 33, "Si": 12, "Ti": 3, "Y": 4}, "shows_crystalline_order": false, "formation_energy_ev_per_atom": -2.514, "r2scan_gap_ev": 2.2, "hse06_gap_ev": 3.286, "relaxation": {"converged": true, "steps": 9, "energy_change_ev": -0.174, "largest_force_left_ev_per_angstrom": 0.03}, "structure_from_the_learned_potential": {"cubic_cell_side_angstrom": 9.93, "positions_angstrom": {"Al": [[3.357, 4.058, 0.78], [8.719, 1.444, 1.778], [2.098, 8.157, 8.007], [2.318, 1.317, 6.288], [0.039, 2.503, 7.65], [3.543, 7.937, 3.521], [6.372, 7.47, 2.463], [9.352, 6.658, 2.176], [4.411, 6.538, 0.31], [1.006, 9.022, 0.942], [6.063, 9.857, 8.669], [4.747, 8.27, 6.223], [6.006, 0.019, 4.003]], "N": [[1.336, 5.5, 5.804], [8.95, 1.527, 8.773], [8.657, 6.323, 8.838], [7.141, 2.162, 0.915], [3.701, 6.212, 4.185], [5.119, 0.158, 0.279], [6.228, 1.712, 8.269], [9.323, 9.803, 1.123], [8.416, 5.245, 6.049], [4.597, 7.871, 1.895], [1.605, 6.417, 8.406], [0.134, 4.267, 8.128], [7.683, 8.92, 8.919], [1.277, 1.158, 4.68], [9.891, 3.763, 3.995]], "O": [[9.589, 8.874, 5.428], [9.152, 2.332, 6.06], [5.362, 1.058, 2.755], [0.722, 7.293, 1.195], [9.305, 6.4, 3.905], [5.941, 3.514, 6.268], [0.199, 2.448, 1.637], [4.3, 5.307, 1.685], [0.767, 9.143, 9.007], [7.787, 7.182, 1.358], [3.254, 7.39, 6.577], [1.958, 8.514, 4.004], [2.581, 9.674, 1.453], [3.604, 4.828, 6.633], [8.539, 1.598, 3.581], [4.085, 5.04, 9.231], [4.255, 2.574, 1.105], [6.012, 6.783, 9.471], [3.449, 8.038, 9.462], [7.04, 8.591, 3.637], [6.286, 5.907, 3.312], [6.034, 7.11, 6.447], [4.606, 8.971, 4.577], [2.261, 3.791, 2.413], [7.477, 3.983, 8.506], [4.983, 3.699, 3.679], [6.528, 1.177, 5.188], [1.857, 4.282, 9.833], [5.043, 9.635, 7.238], [1.812, 2.448, 7.472], [1.952, 9.511, 6.607], [3.821, 1.74, 5.578], [9.762, 5.031, 1.616]], "Si": [[4.767, 5.25, 3.282], [9.848, 5.204, 5.011], [3.946, 9.046, 0.798], [7.554, 7.346, 9.574], [1.126, 9.359, 5.076], [0.616, 3.789, 2.364], [9.772, 2.096, 4.577], [5.545, 1.547, 1.151], [9.11, 9.843, 9.356], [2.908, 5.984, 5.663], [8.631, 4.999, 7.749], [7.488, 2.391, 9.135]], "Ti": [[2.085, 4.607, 7.873], [0.495, 5.748, 9.648], [5.476, 1.749, 6.566]], "Y": [[3.406, 2.119, 3.357], [5.57, 5.213, 7.602], [7.965, 7.507, 5.415], [7.147, 3.396, 4.533]]}}, "structure_relaxed_by_dft": {"cubic_cell_side_angstrom": 9.93, "positions_angstrom": {"Al": [[3.334, 4.05, 0.795], [8.716, 1.451, 1.782], [2.095, 8.162, 7.999], [2.321, 1.333, 6.266], [0.067, 2.496, 7.672], [3.538, 7.95, 3.507], [6.391, 7.467, 2.461], [9.375, 6.671, 2.177], [4.421, 6.529, 0.304], [0.991, 9.026, 0.937], [6.062, 9.859, 8.66], [4.742, 8.252, 6.213], [6.018, 0.008, 4.004]], "N": [[1.323, 5.506, 5.828], [8.955, 1.538, 8.793], [8.647, 6.324, 8.803], [7.132, 2.142, 0.896], [3.682, 6.231, 4.175], [5.116, 0.159, 0.273], [6.213, 1.712, 8.262], [9.309, 9.802, 1.132], [8.401, 5.222, 6.034], [4.612, 7.872, 1.889], [1.65, 6.419, 8.45], [0.136, 4.261, 8.147], [7.68, 8.931, 8.928], [1.28, 1.163, 4.654], [9.9, 3.775, 3.998]], "O": [[9.598, 8.871, 5.466], [9.172, 2.345, 6.068], [5.362, 1.05, 2.761], [0.74, 7.29, 1.177], [9.322, 6.422, 3.915], [5.955, 3.485, 6.272], [0.185, 2.459, 1.627], [4.281, 5.307, 1.686], [0.758, 9.134, 9.003], [7.795, 7.181, 1.345], [3.219, 7.418, 6.558], [1.944, 8.494, 4.006], [2.579, 9.645, 1.456], [3.614, 4.874, 6.621], [8.537, 1.615, 3.592], [4.068, 5.022, 9.229], [4.242, 2.571, 1.136], [6.008, 6.792, 9.441], [3.455, 8.032, 9.459], [7.06, 8.583, 3.642], [6.273, 5.91, 3.313], [6.012, 7.07, 6.419], [4.609, 8.967, 4.57], [2.249, 3.79, 2.421], [7.483, 3.975, 8.473], [4.97, 3.722, 3.713], [6.569, 1.149, 5.205], [1.818, 4.264, 9.848], [5.05, 9.607, 7.23], [1.82, 2.434, 7.466], [1.948, 9.535, 6.6], [3.835, 1.744, 5.573], [9.773, 5.041, 1.623]], "Si": [[4.751, 5.265, 3.283], [9.838, 5.206, 5.012], [3.944, 9.045, 0.791], [7.558, 7.346, 9.557], [1.123, 9.371, 5.081], [0.6, 3.789, 2.362], [9.776, 2.107, 4.582], [5.537, 1.545, 1.155], [9.106, 9.853, 9.362], [2.894, 6.002, 5.649], [8.638, 4.995, 7.744], [7.484, 2.388, 9.117]], "Ti": [[2.091, 4.673, 7.867], [0.497, 5.671, 9.656], [5.497, 1.729, 6.554]], "Y": [[3.412, 2.127, 3.37], [5.573, 5.205, 7.607], [7.971, 7.507, 5.45], [7.167, 3.413, 4.565]]}}, "run_times": ["a learned potential's quench at 7 K/ps in LAMMPS, 4 melts to a run, 4 runs (400 atoms): 2,857 to 3,381 s each on 4 vCPUs (Intel Xeon).", "a learned potential's quench of 6 small cells in LAMMPS (82 atoms): 317 s on 4 vCPUs (AMD EPYC).", "r²SCAN relaxation, 6 runs (77 to 82 atoms): 22 to 135 s each on 16 vCPUs (AMD EPYC).", "r²SCAN single point, 6 runs (77 to 82 atoms): 9 to 19 s each on 16 vCPUs (AMD EPYC, Intel Xeon).", "HSE06 single point, 6 runs (77 to 82 atoms): 14 to 26 s each on 16 vCPUs (AMD EPYC, Intel Xeon)."]}